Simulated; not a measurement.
{"formula": "Sc3MgIr8", "space_group": "P3m1", "property": "orbital make-up of the electronic states", "method": {"name": "r²SCAN, with Löwdin's projections of the states", "program": "our DFT code", "known_error": "In our tests on 61 crystals, our DFT code and VASP agreed within 0.05 eV on a centre and 1 point on a share nine times in ten, but another choice of orbitals often changes a share by 10 to 60% of itself, and typically moves a centre by 0.1 eV, or by 0.3 for an early metal's d and 0.7 for a metal's p."}, "notes": ["Our DFT code projects the states on free atoms' orbitals, made orthogonal by Löwdin's method, and our own script averages over energy, so counts and shares are approximate.", "A shell's centre is the mean energy of the middle 80% of its filled states, over all its element's atoms, and its marks are the means around their 10% and 90% points. Its count includes its share of the bonds, so a formally empty shell has one too.", "Energies are from the Fermi level, and states are counted down to −12 eV, or −17 for Sc 3d. A shell may have gaps between its marks, so its centre is a mean and needn't be a level. Weight in a distant band can pull a mark far out, and the centre too.", "Densities of states are of both spins, and are converged to about 5%, except beside narrow peaks and in dips. Those at the Fermi level are averaged over about 0.1 eV, so beside a steep edge they take in its tail.", "The rest of the states lies in shells that aren't named, such as most elements' outer s, or in no orbital, as between the atoms. Most metals' empty p shells aren't projected on, so their neighbours' counts and shares take in part of that weight.", "The d shell of Sc is wide enough to take in part of the neighbours' states, so its weight in the filled states and at the Fermi level can be too high.", "These states are calculated without spin–orbit coupling, which would split Ir 5d."], "values": {"filled_shells": {"Sc 3d": {"electrons_per_atom": 1.8, "centre_eV": -2.63, "lower_mark_eV": -5.5, "upper_mark_eV": -0.4}, "Ir 5d": {"electrons_per_atom": 8.0, "centre_eV": -3.48, "lower_mark_eV": -5.9, "upper_mark_eV": -0.8}}, "states_at_the_fermi_level_per_eV_per_atom": 0.42, "mean_states_per_eV_per_atom_in_ranges_from_the_fermi_level": {"−1.5 to 0 eV": 0.89, "−0.3 to 0 eV": 0.63, "0 to 0.3 eV": 0.36, "0 to 1.5 eV": 0.66}, "shares_at_the_fermi_level_percent": {"Ir 5d": 67, "Sc 3d": 20, "the rest": 12}, "states_at_the_fermi_level_per_eV_per_atom_of_its_element": {"Sc 3d": 0.34, "Ir 5d": 0.42}}, "structure": {"cell": {"a": 5.191, "c": 8.451}, "sites": [["Sc", "1a", 0, 0, 0], ["Sc", "1a", 0, 0, 0.366], ["Sc", "1b", "1/3", "2/3", 0.5167], ["Mg", "1b", "1/3", "2/3", 0.8753], ["Ir", "1c", "2/3", "1/3", 0.4352], ["Ir", "1c", "2/3", "1/3", 0.9355], ["Ir", "3d", 0.4953, 0.5047, 0.187], ["Ir", "3d", 0.8373, 0.1627, 0.6861]], "relaxed_in": "r²SCAN", "starting_structure": "a guess, made by putting other elements into another crystal's structure, and relaxing or resizing it with learned potentials"}, "ground_state": {"method": "r²SCAN", "program": "our DFT code", "energy_above_hull_meV_per_atom": 0, "magnetic_order": "none"}, "notes_on_the_results": {"notes": ["Within 1.5 eV of the Fermi level the density of states, per eV and atom and averaged over about 0.1 eV, is highest (1.21) at +0.70 eV. It stays above half of that from +0.43 to +0.97 eV. Within 1.5 eV of the Fermi level it is lowest (0.35) at +1.15 eV.", "The remaining notes are on the crystal's structure and ground state.", "Spin–orbit coupling takes the ground state's density of states at the Fermi level from 0.42 to 0.54 per eV per atom."]}, "run_times": {"this_property": ["Our DFT code, r²SCAN single point with density of states (12 atoms, 320 k-points, 1,800-point k-mesh for the density of states): 44 s on 16 vCPUs (AMD EPYC)."]}}